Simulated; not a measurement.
{"formula": "La5Y3O12", "space_group": "I2_12_12_1", "property": "band gap", "method": {"name": "HSE06, without phonons or spin–orbit coupling, but for the values that name the coupling", "program": "dft"}, "notes": ["Coordinates of k are in the reciprocal axes of the conventional cell."], "values": {"band_gap_eV": 4.67, "gap_type": "indirect", "valence_top_at": "zone-boundary point k = (0, 0, 1)", "conduction_bottom_at": "Γ", "least_direct_gap_eV": 4.88, "least_direct_gap_at": "Γ", "band_gap_with_spin_orbit_eV": 4.67}, "structure": {"cell": {"a": 11.066, "b": 11.075, "c": 11.144}, "sites": [["La", "4a", 0.2182, 0, 0.25], ["La", "4a", 0.7222, 0, 0.25], ["La", "4b", 0.25, 0.7813, 0], ["La", "4c", 0, 0.25, 0.2144], ["La", "4c", 0, 0.25, 0.7217], ["Y", "4b", 0.25, 0.2848, 0], ["Y", "8d", 0.0003, 0.0039, 0.9976], ["O", "8d", 0.0932, 0.1317, 0.3735], ["O", "8d", 0.1038, 0.3591, 0.8761], ["O", "8d", 0.126, 0.0945, 0.6355], ["O", "8d", 0.1281, 0.4026, 0.1291], ["O", "8d", 0.1346, 0.3746, 0.5964], ["O", "8d", 0.14, 0.1333, 0.0901]], "relaxed_in": "r²SCAN", "starting_structure": "a guess, made by putting other elements into another crystal's structure, and relaxing or resizing it with learned potentials"}, "ground_state": {"method": "r²SCAN", "program": "dft", "energy_above_hull_meV_per_atom": 28, "band_gap_eV": 3.62, "magnetic_order": "none"}, "notes_on_the_results": {"notes": ["Spin–orbit coupling doesn't change the gap in r²SCAN on this structure, and so is taken not to change HSE06's."], "on_the_method": {"known_error": "In our tests on crystals other than halides to which it gave 4 to 6 eV, HSE06 missed 14 measured band gaps by 0.4 eV on average, nearly always too narrow, and 28 edges of absorption by as much, either way."}}, "run_times": {"this_property": ["HSE06 single point with band energies (40 atoms, 2×2×2 k-mesh, bands at 1 k-point): 55 s on 16 vCPUs (AMD EPYC).", "r²SCAN+SOC single point with band energies (40 atoms, 16 k-points, with a search for the band edges over many further k-points): 4.0 min on 16 vCPUs (AMD EPYC).", "Together these used 79 vCPU-minutes.", "Of these, the runs added for a study of the band edges with spin–orbit coupling (methods run: r²SCAN+SOC) used 65 vCPU-minutes.", "A calculation may also rest on runs that weren't added for it."]}}